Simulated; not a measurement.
{"formula": "Na4PbGe2Te6", "space_group": "C2", "property": "band gap", "method": {"name": "HSE06, without phonons or spin–orbit coupling, but for the values that name the coupling", "program": "dft", "known_error": "In our tests on 56 compounds of Tl, Pb or Bi, HSE06 without spin–orbit coupling missed the measured gap by 0.5 eV on average, and was usually too wide."}, "notes": ["HSE06's band edges were sought on its k-mesh, at points where the ground state's bands lie at or near their edges, and where its own levels pointed to a narrower gap. So a place that symmetry doesn't fix is usually taken from those bands, and is only rough.", "The change that spin–orbit coupling makes to the gap is from HSE06 made self-consistent with it.", "In our tests on 16 gaps under 4 eV, HSE06 with the coupling was 0.2 eV narrower than measured on average, and it can be 1 eV narrower in an ionic crystal.", "Coordinates of k are in the reciprocal axes of the conventional cell."], "structure": {"cell": {"a": 7.626, "b": 13.206, "c": 8.425, "beta": 107.54}, "sites": [["Na", "2a", 0, 0, 0], ["Na", "2a", 0, 0.3264, 0], ["Na", "2a", 0, 0.6642, 0], ["Na", "2b", 0, 0.4964, 0.5], ["Pb", "2b", 0, 0.1637, 0.5], ["Ge", "4c", 0.05, 0.8304, 0.6522], ["Te", "4c", 0.2413, 0.8315, 0.2527], ["Te", "4c", 0.2458, 0.9911, 0.7494], ["Te", "4c", 0.2409, 0.6676, 0.7461]], "relaxed_in": "r²SCAN+rVV10", "starting_structure": "a guess, made by putting other elements into another crystal's structure, and relaxing or resizing it with learned potentials"}, "values": {"band_gap_eV": 1.54, "gap_type": "indirect", "valence_top_at": "near k = (0.19, 0.17, 0.34)", "conduction_bottom_at": "near k = (0.63, 0, −0.01)", "least_direct_gap_eV": 1.8, "least_direct_gap_at": "zone-boundary point k = (0, 0, 0.5)", "band_gap_with_spin_orbit_eV": 1.33, "least_direct_gap_with_spin_orbit_eV": 1.62}, "ground_state": {"method": "r²SCAN+rVV10", "program": "dft", "energy_above_hull_meV_per_atom": 0, "band_gap_eV": 1.19, "band_gap_with_spin_orbit_eV": 1.02, "magnetic_order": "none"}, "run_times": {"this_property": ["HSE06 single point with band energies, 2 runs (13 atoms): 21 s (12 k-points, bands at 4 k-points) and 86 s (36 k-points, bands at 6 k-points) on 16 vCPUs.", "HSE06+SOC single point with band energies (13 atoms, 12 k-points, bands at 4 k-points): 2.5 min on 32 vCPUs (Intel Xeon).", "Together these used 1.8 vCPU-hours."]}}